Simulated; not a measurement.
{"formula": "La3AuO6", "space_group": "P2/m", "property": "elastic stiffness", "method": {"name": "r²SCAN, from the stresses under strains of about 1% with the atoms relaxed, at 0 K", "program": "dft", "known_error": "In our tests of r²SCAN on semiconductors and insulators without moments, the bulk modulus was typically 6% from the measured one (167 crystals), and the shear modulus 4%, mostly too high (57)."}, "notes": ["The constants are the independent ones, in Voigt's notation, with x along a and y in the plane of a and b.", "The first three moduli are a polycrystal's, as Hill's means of Reuss's and Voigt's bounds, and they give the sound speeds and the Debye temperature. The hydrostatic bulk modulus is a single crystal's, in the limit of zero pressure. The minimum conductivity is Cahill's estimate of what vibrations alone would carry in the same solid fully disordered, at high temperature, and isn't the crystal's.", "An elastically stable crystal can still have unstable vibrations.", "The values leave out spin–orbit coupling.", "The remaining notes are on the crystal's structure and ground state.", "In our tests on compounds of Rh, Ir, Pd, Pt or Au with oxygen or a halogen, the gap in r²SCAN was typically 30 to 50% narrower than HSE06's, which may itself be too wide."], "caution": "Some of these results are doubtful; see the notes after them.", "values": {"bulk_modulus_GPa": 122, "shear_modulus_GPa": 44.7, "young_modulus_GPa": 120, "poisson_ratio": 0.34, "elastically_stable": true, "elastic_constants_GPa": {"C11": 200, "C12": 96.5, "C13": 102, "C22": 281, "C23": 60.4, "C33": 160, "C44": 16.9, "C55": 71.7, "C66": 51.6, "C15": -12.7, "C25": -11.7, "C35": -30.8, "C46": -7.3}, "density_g_per_cm3": 7.59, "hydrostatic_bulk_modulus_GPa": 115, "bulk_modulus_bounds_GPa": [115, 129], "shear_modulus_bounds_GPa": [36.0, 53.5], "universal_anisotropy_index": 2.5, "bulk_over_shear_modulus": 2.73, "young_moduli_along_x_y_z_GPa": [121, 233, 98.8], "linear_compressibilities_along_x_y_z_per_TPa": [1.66, 2.03, 4.96], "longitudinal_sound_speed_km_per_s": 4.9, "transverse_sound_speed_km_per_s": 2.43, "mean_sound_speed_km_per_s": 2.73, "debye_temperature_K": 325, "minimum_lattice_thermal_conductivity_W_per_m_K": 0.87}, "structure": {"cell": {"a": 3.993, "b": 5.75, "c": 6.979, "beta": 104.16}, "sites": [["La", "1a", 0, 0, 0], ["La", "2n", 0.3859, 0.5, 0.726], ["Au", "1c", 0, 0, 0.5], ["O", "2j", 0.5, 0.2537, 0], ["O", "4o", 0.1378, 0.2494, 0.3336]], "relaxed_in": "r²SCAN", "starting_structure": "a guess, made by putting other elements into another crystal's structure, and relaxing or resizing it with learned potentials"}, "ground_state": {"method": "r²SCAN", "program": "dft", "energy_above_hull_meV_per_atom": 0, "magnetic_order": "none"}, "notes_on_the_results": {"notes": ["The crystal is so anisotropic that its polycrystal's shear modulus, and what follows from that, is only a rough guide."]}, "run_times": {"this_property": ["r²SCAN relaxation in a fixed cell for the elastic constants, 9 runs (10 atoms, 140 k-points): from 7 s (4 steps) to 21 s (6 steps) on 16 vCPUs (AMD EPYC), summing to 2.0 min."]}}